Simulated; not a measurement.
{"series": "OH replaced by F, on hydroxylated monoclinic ZrO₂(-111), with 4.5 bridging OH per nm²", "what_changes": "the coverage", "about": "These values are gathered from the members' own records, and the series may have further members that aren't given here. A pair of members is compared in the methods that have both. The methods disagree on it if two put it in opposite orders, each by more than any stated margin, and it's otherwise too close to tell if one is within that margin. Signs are counted likewise. A percentage is null where the mean size is within the margin. Agreement between methods doesn't show that they're right.", "quantities": [{"quantity": "the mean energy of OH(surface) + HF(g) → F(surface) + H₂O(g), in eV", "methods_and_checks": ["r²SCAN+rVV10, on the lowest structures that a search on learned potentials and DFT's relaxations found. A mean or a change counts from the starting surface. RPBE, rev-vdW-DF2 and HSE06 are single points on the r²SCAN+rVV10 structures and lattice, and of those only rev-vdW-DF2 has dispersion. The cell keeps the untreated lattice, so a modified layer can be strained. Energies have no zero-point, thermal or spin–orbit terms, and none is a barrier. These values haven't been checked against measurements."], "members": [{"member": "0.8 per nm², or 1/3 for each (1×1) cell of the unreconstructed face", "note": "The added atoms lie on the surface, and break none of its back bonds.", "r²SCAN+rVV10": -0.56, "RPBE": -0.76, "rev-vdW-DF2": -0.55, "HSE06": -0.67}, {"member": "1.5 per nm², or 2/3 for each (1×1) cell of the unreconstructed face", "note": "The added atoms lie on the surface, and break none of its back bonds.", "r²SCAN+rVV10": -0.56, "RPBE": -0.62, "rev-vdW-DF2": -0.52, "HSE06": -0.57}, {"member": "3.0 per nm², or 4/3 for each (1×1) cell of the unreconstructed face", "note": "The added atoms lie on the surface, and break none of its back bonds.", "r²SCAN+rVV10": -0.53, "RPBE": -0.58, "rev-vdW-DF2": -0.49, "HSE06": -0.54}, {"member": "4.5 per nm², or 2 for each (1×1) cell of the unreconstructed face", "note": "The added atoms lie on the surface, and break none of its back bonds.", "r²SCAN+rVV10": -0.49, "RPBE": -0.55, "rev-vdW-DF2": -0.45, "HSE06": -0.5}], "agreement": {"margin": 0.03, "all methods": {"on_each_member's_sign": {"agree": 4, "disagree": 0}, "on_each_pair's_order": {"agree": 2, "disagree": 0, "too_close_to_tell": 4}}, "RPBE against r²SCAN+rVV10": {"on_each_member's_sign": {"agree": 4, "disagree": 0}, "on_each_pair's_order": {"agree": 2, "disagree": 0, "too_close_to_tell": 4}, "mean_difference": -0.0925, "mean_absolute_difference_as_percent_of_the_mean_size": 17.3, "mean_absolute_difference_in_changes_between_members_as_percent_of_their_mean_size": 187.5}, "rev-vdW-DF2 against r²SCAN+rVV10": {"on_each_member's_sign": {"agree": 4, "disagree": 0}, "on_each_pair's_order": {"agree": 3, "disagree": 0, "too_close_to_tell": 3}, "mean_difference": 0.0325, "mean_absolute_difference_as_percent_of_the_mean_size": 6.1, "mean_absolute_difference_in_changes_between_members_as_percent_of_their_mean_size": 37.5}, "HSE06 against r²SCAN+rVV10": {"on_each_member's_sign": {"agree": 4, "disagree": 0}, "on_each_pair's_order": {"agree": 3, "disagree": 0, "too_close_to_tell": 3}, "mean_difference": -0.035, "mean_absolute_difference_as_percent_of_the_mean_size": 6.5, "mean_absolute_difference_in_changes_between_members_as_percent_of_their_mean_size": 125.0}}}, {"quantity": "the rise of the vacuum level over the slab's inside, in eV", "methods_and_checks": ["r²SCAN+rVV10, on the lowest structures that a search on learned potentials and DFT's relaxations found. A mean or a change counts from the starting surface. RPBE, rev-vdW-DF2 and HSE06 are single points on the r²SCAN+rVV10 structures and lattice, and of those only rev-vdW-DF2 has dispersion. The cell keeps the untreated lattice, so a modified layer can be strained. Energies have no zero-point, thermal or spin–orbit terms, and none is a barrier. These values haven't been checked against measurements."], "members": [{"member": "0.8 per nm², or 1/3 for each (1×1) cell of the unreconstructed face", "r²SCAN+rVV10": 0.33, "RPBE": 0.31, "rev-vdW-DF2": 0.31, "HSE06": 0.34}, {"member": "1.5 per nm², or 2/3 for each (1×1) cell of the unreconstructed face", "r²SCAN+rVV10": 0.14, "RPBE": 0.14, "rev-vdW-DF2": 0.14, "HSE06": 0.15}, {"member": "3.0 per nm², or 4/3 for each (1×1) cell of the unreconstructed face", "r²SCAN+rVV10": 0.4, "RPBE": 0.4, "rev-vdW-DF2": 0.4, "HSE06": 0.41}, {"member": "4.5 per nm², or 2 for each (1×1) cell of the unreconstructed face", "r²SCAN+rVV10": 0.84, "RPBE": 0.82, "rev-vdW-DF2": 0.84, "HSE06": 0.86}], "agreement": {"margin": 0.03, "all methods": {"on_each_member's_sign": {"agree": 4, "disagree": 0}, "on_each_pair's_order": {"agree": 6, "disagree": 0}}, "RPBE against r²SCAN+rVV10": {"on_each_member's_sign": {"agree": 4, "disagree": 0}, "on_each_pair's_order": {"agree": 6, "disagree": 0}, "mean_difference": -0.01, "mean_absolute_difference_as_percent_of_the_mean_size": 2.3, "mean_absolute_difference_in_changes_between_members_as_percent_of_their_mean_size": 3.7}, "rev-vdW-DF2 against r²SCAN+rVV10": {"on_each_member's_sign": {"agree": 4, "disagree": 0}, "on_each_pair's_order": {"agree": 6, "disagree": 0}, "mean_difference": -0.005, "mean_absolute_difference_as_percent_of_the_mean_size": 1.2, "mean_absolute_difference_in_changes_between_members_as_percent_of_their_mean_size": 2.8}, "HSE06 against r²SCAN+rVV10": {"on_each_member's_sign": {"agree": 4, "disagree": 0}, "on_each_pair's_order": {"agree": 6, "disagree": 0}, "mean_difference": 0.0125, "mean_absolute_difference_as_percent_of_the_mean_size": 2.9, "mean_absolute_difference_in_changes_between_members_as_percent_of_their_mean_size": 1.4}}}, {"quantity": "the energy to take off ZrF₄(g), in eV", "methods_and_checks": ["r²SCAN+rVV10. Each value is one local removal from the lowest structure that a search found, with ligands from within 5 Å. What stays behind was only relaxed, so a value is an upper bound, and can jump by several eV between members with the atom that was within reach and how well its hole heals. All the methods share those structures, so their agreement doesn't make such a jump a trend in etching. None has been checked against a measurement. RPBE, rev-vdW-DF2 and HSE06 are single points on the r²SCAN+rVV10 structures and lattice, and of those only rev-vdW-DF2 has dispersion. The cell keeps the untreated lattice, so a modified layer can be strained. Energies have no zero-point, thermal or spin–orbit terms, and none is a barrier."], "members": [{"member": "3.0 per nm², or 4/3 for each (1×1) cell of the unreconstructed face", "note": "Bonds cut: 6 Zr–O and 5 Zr–F. It had none of its 4 ligands, and took 4 from other atoms.", "r²SCAN+rVV10": 6.89, "RPBE": 2.92, "rev-vdW-DF2": 5.8, "HSE06": 5.26}, {"member": "4.5 per nm², or 2 for each (1×1) cell of the unreconstructed face", "note": "Bonds cut: 6 Zr–O and 6 Zr–F. It had none of its 4 ligands, and took 4 from other atoms.", "r²SCAN+rVV10": 8.41, "RPBE": 4.3, "rev-vdW-DF2": 7.22, "HSE06": 6.72}], "agreement": {"margin": 0.03, "all methods": {"on_each_member's_sign": {"agree": 2, "disagree": 0}, "on_each_pair's_order": {"agree": 1, "disagree": 0}}, "RPBE against r²SCAN+rVV10": {"on_each_member's_sign": {"agree": 2, "disagree": 0}, "on_each_pair's_order": {"agree": 1, "disagree": 0}, "mean_difference": -4.04, "mean_absolute_difference_as_percent_of_the_mean_size": 52.8, "mean_absolute_difference_in_changes_between_members_as_percent_of_their_mean_size": 9.2}, "rev-vdW-DF2 against r²SCAN+rVV10": {"on_each_member's_sign": {"agree": 2, "disagree": 0}, "on_each_pair's_order": {"agree": 1, "disagree": 0}, "mean_difference": -1.14, "mean_absolute_difference_as_percent_of_the_mean_size": 14.9, "mean_absolute_difference_in_changes_between_members_as_percent_of_their_mean_size": 6.6}, "HSE06 against r²SCAN+rVV10": {"on_each_member's_sign": {"agree": 2, "disagree": 0}, "on_each_pair's_order": {"agree": 1, "disagree": 0}, "mean_difference": -1.66, "mean_absolute_difference_as_percent_of_the_mean_size": 21.7, "mean_absolute_difference_in_changes_between_members_as_percent_of_their_mean_size": 3.9}}}]}